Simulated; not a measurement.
{"series": "Adsorption of fluorinating gases on bare β-Si₃N₄(0001)", "what_changes": "the gas", "about": "These values are gathered from the members' own records, and the series may have further members that aren't given here. A pair of members is compared in the methods that have both. The methods disagree on it if two put it in opposite orders, each by more than any stated margin, and it's otherwise too close to tell if one is within that margin. Signs are counted likewise. A percentage is null where the mean size is within the margin. Agreement between methods doesn't show that they're right.", "quantities": [{"quantity": "adsorption energy, in eV", "methods_and_checks": ["Plane-wave PAW DFT, with one adsorbate in a periodic slab's cell. A learned potential proposed the poses, r²SCAN+rVV10 relaxed the best, and the other functionals took its lowest structure, which they relaxed again on metals and left as it was elsewhere, so another form may be lower in them. Each value is for the lowest structure found in which the adsorbate stays whole, counted from the clean slab and the free adsorbate, and is negative for binding. A member that reacted in every start, or in effect in its lowest structure, is missing. Reactions weren't searched for and no barrier was calculated, so a member with no remark on a lower product may be only metastable too. Members can also differ in their cell, as each one's coverage shows, and unlike surfaces in their slab's thickness and in how fully they're ended."], "members": [{"member": "NF3", "note": "0.7 per nm²; N bonded to the surface's Si at 2.16 Å; counted from a metastable form of the clean slab; the search also met a lower product of a reaction, at -13.16 eV in r²SCAN+rVV10; its class is unchecked against measurements", "r²SCAN+rVV10": -0.66, "rev-vdW-DF2": -0.46, "RPBE-D3": -0.27, "HSE06-D3": -0.58, "ωB97M-V": -0.66}, {"member": "SF6", "note": "0.7 per nm²; F bonded to the surface's Si at 1.92 Å; counted from a metastable form of the clean slab; the search also met a lower product of a reaction, at -13.29 eV in r²SCAN+rVV10; its class is unchecked against measurements", "r²SCAN+rVV10": -0.45, "rev-vdW-DF2": -0.27, "RPBE-D3": -0.15, "HSE06-D3": -0.35, "ωB97M-V": -0.45}], "agreement": {"margin": 0.05, "all methods": {"on_each_member's_sign": {"agree": 2, "disagree": 0}, "on_each_pair's_order": {"agree": 1, "disagree": 0}}, "rev-vdW-DF2 against r²SCAN+rVV10": {"on_each_member's_sign": {"agree": 2, "disagree": 0}, "on_each_pair's_order": {"agree": 1, "disagree": 0}, "mean_difference": 0.19, "mean_absolute_difference_as_percent_of_the_mean_size": 34.2, "mean_absolute_difference_in_changes_between_members_as_percent_of_their_mean_size": 9.5}, "RPBE-D3 against r²SCAN+rVV10": {"on_each_member's_sign": {"agree": 2, "disagree": 0}, "on_each_pair's_order": {"agree": 1, "disagree": 0}, "mean_difference": 0.345, "mean_absolute_difference_as_percent_of_the_mean_size": 62.2, "mean_absolute_difference_in_changes_between_members_as_percent_of_their_mean_size": 42.9}, "HSE06-D3 against r²SCAN+rVV10": {"on_each_member's_sign": {"agree": 2, "disagree": 0}, "on_each_pair's_order": {"agree": 1, "disagree": 0}, "mean_difference": 0.09, "mean_absolute_difference_as_percent_of_the_mean_size": 16.2, "mean_absolute_difference_in_changes_between_members_as_percent_of_their_mean_size": 9.5}, "ωB97M-V against r²SCAN+rVV10": {"on_each_member's_sign": {"agree": 2, "disagree": 0}, "on_each_pair's_order": {"agree": 1, "disagree": 0}, "mean_difference": 0.0, "mean_absolute_difference_as_percent_of_the_mean_size": 0.0, "mean_absolute_difference_in_changes_between_members_as_percent_of_their_mean_size": 0.0}}}]}